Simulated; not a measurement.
{"subject": "Diffusion of Ta along the (21-31) twin boundary of Ru (hcp)", "series": ["Solutes and the host's own atoms diffusing along the (21-31) twin boundary of Ru (hcp), in which the moving element changes", "Diffusion of Ta along grain boundaries of Ru (hcp), in which the boundary changes", "Diffusion of Ta along the (21-31) twin boundary of metals, in which the host changes"], "method": "Plane-wave PAW r²SCAN, at a cutoff of 450 eV, with no spin–orbit coupling, zero-point energy, tunnelling or entropy. The periodic cell has 168 sites and one defect, 8.9 Å from its images. Its size is fixed, as are the atoms at its second boundary, 12.4 Å away. The perfect crystal's cell has 96 sites, and meshes that are about as dense. A learned potential proposed the defect's forms and the hops between them, some of several atoms at once, within about 4.5 Å of the boundary. An optimiser of ours then relaxed on r²SCAN's forces the forms that might be lowest, and the forms and saddles of the lowest routes, aiming at 0.03 eV/Å, on 4 k-points and with a Gaussian smearing of 0.25 eV. Those runs had no spin. It passed by those of the host's hops that the potential, corrected by the case's DFT results, put about 0.3 eV or more under their route's top. Hops in which atoms pass from site to site in a ring round the cell were left out. Each relaxed hop was traced from end to end, in steps that move no atom by more than about 1 Å, so a short one may have no points but its ends and its top. No frequencies were calculated. Each energy is a single point on 25 k-points, with a search for lower electronic states, extrapolated from a smearing of 0.15 eV. There the program solves a few k-points and interpolates to the rest, and the search's trials take a coarser mesh. The other methods are such single points on r²SCAN's deciding structures, on 25 k-points, scaled to their own volume of Ru: PBEsol (360 eV, lengths × 0.9954) and RPBE (360 eV, lengths × 1.0116). Lengths, charges and moments are r²SCAN's. A route is a chain of hops that carries Ta on without end, at least partly along the named direction, and its migration barrier is its highest point over that defect's lowest form. A guest and its vacancy or extra atom travel together, within about half the cell's width, so routes on which they part are left out. Each activation energy counts from the lowest state in its own cell, so where the boundary binds the mover it can have a higher one than the crystal and still carry more. An activation energy adds the cost of forming that defect from the lowest state of Ta in the same cell, with the host's atoms taken from or given to the perfect crystal.", "known_errors": "In random cases without a gap, a second search, twice as hard and on another potential, changed the easiest direction's value by 0.03 eV on average (2% of the mean value), and by over 0.1 eV in 4 of 32, and the other direction's by 0.02 eV on average (1% of the mean value), and by over 0.1 eV in 3 of 32. In tests, mostly of metals' grain boundaries, a new search in a cell of about twice the area changed the easiest direction's value by 0.15 eV on average (8% of the mean value), and by over 0.1 eV in 7 of 12, and the other direction's by 0.13 eV on average (6% of the mean value), and by over 0.1 eV in 3 of 11. One ordered boundary or interface at 0 K isn't a real one, which is more disordered and has many routes.", "lab_check": "This sort missed its lab check, of activation energies in metals. Differences between guests in one metal were off by 0.41 eV, or 148% of their measured size. Differences between metals' self-diffusion were off by 0.50 eV, or 54% of their measured size. Most guests' measurements are of the triple product, which includes segregation, and were compared with the route's top over the guest in the perfect crystal. The median of three of our higher-energy boundaries stood for a polycrystal. Each was taken in its easiest direction, though a real polycrystal needs the harder ones too.", "clean_boundary": {"method": "r²SCAN", "crystal": "hcp", "disorientation_deg": 31.92, "energy_J_m2": 1.965, "excess_volume_A": 0.3, "work_of_separation_J_m2": 5.08, "roomiest_hole_radius_A": 2.09, "roomiest_hole_radius_in_the_bulk_A": 1.89, "repeat_in_coincidence_cells": 1, "found_by": "A search of 1,665 trials on interatomic potentials, ranked by the learned PET-MAD, varied the grains' slide, the boundary's number of atoms and its repeat, at the crystal's composition. r²SCAN relaxed the lowest candidates, and this is the lowest of those that ended soundly, or the simplest that ties with it."}, "doubts": ["Some of these results are doubtful; see the notes after them."], "in_the_perfect_crystal": [{"defect": "Ta on a site", "searched": {"PET-MAD": {"starts": 5, "forms": 1}, "r²SCAN": {"forms": 1}}, "forms": [{"form": "A", "Ta": {"neighbours_A": {"Ru": [2.68, 2.68, 2.68, 2.68, 2.68, 2.68, 2.74, 2.74, 2.74, 2.74, 2.74, 2.74]}, "next_atom_beyond_those_A": 3.78, "Voronoi_volume_A3": 14.0, "from_the_nearest_Ru_site_A": 0.0, "Bader_charge_e": 1.4}, "over_the_lowest_form_eV": {"r²SCAN": 0.0}}], "lowest_form_over_the_lowest_state_of_Ta_here_eV": {"r²SCAN": 0.0, "PBEsol": 0.0, "RPBE": 0.0}}, {"defect": "Ta in place of Ru, with one Ru vacancy", "searched": {"PET-MAD": {"starts": 40, "forms": 14, "paths": 50}, "r²SCAN": {"forms": 7, "paths": 3, "further_tops_looked_at": 2}}, "forms": [{"form": "A", "Ta": {"neighbours_A": {"Ru": [2.63, 2.63, 2.66, 2.66, 2.73, 2.74, 2.74, 2.75, 2.75, 2.79, 2.79]}, "next_atom_beyond_those_A": 3.68, "Voronoi_volume_A3": 15.4, "from_the_nearest_Ru_site_A": 0.13, "Bader_charge_e": 1.39}, "emptiest_Ru_site_before_it_was_emptied": {"neighbours_A": {"Ru": [2.64, 2.64, 2.64, 2.64, 2.64, 2.64, 2.7, 2.7, 2.7, 2.7, 2.7, 2.7]}, "next_atom_beyond_those_A": 3.78, "Voronoi_volume_A3": 13.5}, "nearest_atom_to_that_site_now_A": 2.51, "Ta_to_that_A": 2.51, "over_the_lowest_form_eV": {"r²SCAN": 0.0}}, {"form": "B", "Ta": {"neighbours_A": {"Ru": [2.67, 2.67, 2.68, 2.69, 2.69, 2.71, 2.71, 2.73, 2.73, 2.74, 2.75, 2.75]}, "next_atom_beyond_those_A": 3.75, "Voronoi_volume_A3": 14.1, "from_the_nearest_Ru_site_A": 0.03, "Bader_charge_e": 1.41}, "emptiest_Ru_site_before_it_was_emptied": {"neighbours_A": {"Ru": [2.64, 2.64, 2.64, 2.64, 2.64, 2.64, 2.7, 2.7, 2.7, 2.7, 2.7, 2.7]}, "next_atom_beyond_those_A": 3.78, "Voronoi_volume_A3": 13.5}, "nearest_atom_to_that_site_now_A": 2.56, "Ta_to_that_A": 5.02, "over_the_lowest_form_eV": {"r²SCAN": 0.03}}, {"form": "C", "Ta": {"neighbours_A": {"Ru": [2.64, 2.64, 2.67, 2.68, 2.68, 2.71, 2.72, 2.72, 2.77, 2.79, 2.86]}, "next_atom_beyond_those_A": 3.66, "Voronoi_volume_A3": 15.4, "from_the_nearest_Ru_site_A": 0.12, "Bader_charge_e": 1.38}, "emptiest_Ru_site_before_it_was_emptied": {"neighbours_A": {"Ru": [2.64, 2.64, 2.64, 2.64, 2.64, 2.64, 2.7, 2.7, 2.7, 2.7, 2.7, 2.7]}, "next_atom_beyond_those_A": 3.78, "Voronoi_volume_A3": 13.5}, "nearest_atom_to_that_site_now_A": 2.59, "Ta_to_that_A": 2.59, "over_the_lowest_form_eV": {"r²SCAN": 0.07}}, {"form": "D", "Ta": {"neighbours_A": {"Ru": [2.67, 2.67, 2.67, 2.67, 2.68, 2.68, 2.73, 2.73, 2.74, 2.74, 2.76, 2.76]}, "next_atom_beyond_those_A": 3.77, "Voronoi_volume_A3": 14.0, "from_the_nearest_Ru_site_A": 0.0, "Bader_charge_e": 1.42}, "emptiest_Ru_site_before_it_was_emptied": {"neighbours_A": {"Ru": [2.64, 2.64, 2.64, 2.64, 2.64, 2.64, 2.7, 2.7, 2.7, 2.7, 2.7, 2.7]}, "next_atom_beyond_those_A": 3.78, "Voronoi_volume_A3": 13.5}, "nearest_atom_to_that_site_now_A": 2.61, "Ta_to_that_A": 5.41, "over_the_lowest_form_eV": {"r²SCAN": 0.09}}, {"form": "E", "Ta": {"neighbours_A": {"Ru": [2.67, 2.67, 2.68, 2.68, 2.68, 2.68, 2.73, 2.73, 2.74, 2.74, 2.75, 2.75]}, "next_atom_beyond_those_A": 3.77, "Voronoi_volume_A3": 14.0, "from_the_nearest_Ru_site_A": 0.0, "Bader_charge_e": 1.4}, "emptiest_Ru_site_before_it_was_emptied": {"neighbours_A": {"Ru": [2.64, 2.64, 2.64, 2.64, 2.64, 2.64, 2.7, 2.7, 2.7, 2.7, 2.7, 2.7]}, "next_atom_beyond_those_A": 3.78, "Voronoi_volume_A3": 13.5}, "nearest_atom_to_that_site_now_A": 2.61, "Ta_to_that_A": 4.68, "over_the_lowest_form_eV": {"r²SCAN": 0.14}}], "lowest_form_over_the_lowest_state_of_Ta_here_eV": {"r²SCAN": 2.72, "PBEsol": 2.92, "RPBE": 2.57}, "main_hops": [{"hop": 1, "between_forms": ["C", "C"], "atoms_that_move_A": [["Ta", 2.47]], "Ta_at_the_top": {"neighbours_A": {"Ru": [2.44, 2.48, 2.48, 2.52, 2.89, 2.89, 2.89, 2.89]}, "next_atom_beyond_those_A": 3.5, "Voronoi_volume_A3": 17.3, "Bader_charge_e": 1.38}, "top_over_its_two_ends_eV": {"r²SCAN": [1.54, 1.54]}, "top_over_the_lowest_form_eV": {"r²SCAN": 1.62}}, {"hop": 2, "between_forms": ["one that isn't listed", "C"], "atoms_that_move_A": [["Ru", 2.66]], "Ru_at_the_top": {"neighbours_A": {"Ru": [2.4, 2.45, 2.45, 2.54, 2.8, 2.8, 2.86, 2.86]}, "next_atom_beyond_those_A": 3.42, "Voronoi_volume_A3": 16.8, "Bader_charge_e": 0.07}, "top_over_the_lowest_form_eV": {"r²SCAN": 2.32}}, {"hop": 3, "between_forms": ["E", "C"], "atoms_that_move_A": [["Ru", 2.64]], "Ru_at_the_top": {"neighbours_A": {"Ru": [2.39, 2.44, 2.44, 2.55, 2.81, 2.81, 2.82, 2.82]}, "next_atom_beyond_those_A": 3.47, "Voronoi_volume_A3": 16.8, "Bader_charge_e": 0.07}, "top_over_its_two_ends_eV": {"r²SCAN": [2.24, 2.3]}, "top_over_the_lowest_form_eV": {"r²SCAN": 2.37}}], "lowest_route_in_any_direction": {"hops_in_a_repeat": 6, "repeat_A": 2.7, "highest_hop": 3, "migration_barrier_eV": {"r²SCAN": 2.37, "PBEsol": 2.44, "RPBE": 2.18}}}, {"defect": "Ta as an interstitial, or on a site beside an interstitial Ru atom", "not_calculated": "The learned potential put this defect's forms, and any routes that it found, over 1 eV above another's."}], "at_the_boundary": [{"defect": "Ta on a site", "searched": {"PET-MAD": {"starts": 36, "forms": 20}, "r²SCAN": {"forms": 1}}, "forms": [{"form": "A", "Ta": {"height_A": 0.55, "neighbours_A": {"Ru": [2.53, 2.56, 2.66, 2.73, 2.75, 2.78, 2.85, 2.87, 2.96, 3.03]}, "next_atom_beyond_those_A": 3.23, "Voronoi_volume_A3": 16.4, "from_the_nearest_Ru_site_A": 0.08, "Bader_charge_e": 1.42}, "over_the_lowest_form_eV": {"r²SCAN": 0.0}}], "lowest_form_over_the_lowest_state_of_Ta_here_eV": {"r²SCAN": 0.0, "PBEsol": 0.0, "RPBE": 0.0}}, {"defect": "Ta in place of Ru, with one Ru vacancy", "searched": {"PET-MAD": {"starts": 292, "forms": 276, "paths": 558}, "r²SCAN": {"forms": 16, "paths": 12, "further_tops_looked_at": 14}}, "forms": [{"form": "A", "Ta": {"height_A": 0.41, "neighbours_A": {"Ru": [2.7, 2.7, 2.72, 2.75, 2.79, 2.82, 2.83, 2.96, 3.01, 3.1, 3.26, 3.27]}, "next_atom_beyond_those_A": 3.52, "Voronoi_volume_A3": 17.9, "from_the_nearest_Ru_site_A": 0.59, "Bader_charge_e": 1.38}, "emptiest_Ru_site_before_it_was_emptied": {"height_A": 1.34, "neighbours_A": {"Ru": [2.33, 2.57, 2.59, 2.59, 2.59, 2.6, 2.64, 2.67, 2.72, 2.83]}, "next_atom_beyond_those_A": 3.66, "Voronoi_volume_A3": 13.8}, "nearest_atom_to_that_site_now_A": 1.78, "Ta_to_that_A": 1.78, "over_the_lowest_form_eV": {"r²SCAN": 0.0}}, {"form": "B", "Ta": {"height_A": 1.92, "neighbours_A": {"Ru": [2.58, 2.64, 2.69, 2.69, 2.75, 2.79, 2.8, 2.84, 2.9, 2.96, 2.97]}, "next_atom_beyond_those_A": 3.34, "Voronoi_volume_A3": 16.5, "from_the_nearest_Ru_site_A": 0.28, "Bader_charge_e": 1.4}, "emptiest_Ru_site_before_it_was_emptied": {"height_A": 0.22, "neighbours_A": {"Ru": [2.56, 2.6, 2.61, 2.73, 2.76, 2.77, 2.79, 2.79, 2.83, 2.87, 2.87, 2.91]}, "next_atom_beyond_those_A": 3.67, "Voronoi_volume_A3": 14.9}, "nearest_atom_to_that_site_now_A": 2.46, "Ta_to_that_A": 2.56, "over_the_lowest_form_eV": {"r²SCAN": 1.38}}, {"form": "C", "Ta": {"height_A": 0.15, "neighbours_A": {"Ru": [2.55, 2.6, 2.63, 2.72, 2.83, 2.85, 2.85, 2.85, 2.86, 2.88, 2.91]}, "next_atom_beyond_those_A": 3.55, "Voronoi_volume_A3": 16.1, "from_the_nearest_Ru_site_A": 0.11, "Bader_charge_e": 1.34}, "emptiest_Ru_site_before_it_was_emptied": {"height_A": 2.17, "neighbours_A": {"Ru": [2.6, 2.64, 2.64, 2.64, 2.65, 2.69, 2.69, 2.72, 2.74, 2.76, 2.76, 3.02]}, "next_atom_beyond_those_A": 3.63, "Voronoi_volume_A3": 14.2}, "nearest_atom_to_that_site_now_A": 2.54, "Ta_to_that_A": 2.84, "over_the_lowest_form_eV": {"r²SCAN": 1.5}}], "lowest_form_over_the_lowest_state_of_Ta_here_eV": {"r²SCAN": 1.05, "PBEsol": 1.06, "RPBE": 0.97}, "main_hops": [{"hop": 1, "between_forms": ["one that isn't listed", "one that isn't listed"], "atoms_that_move_A": [["Ta", 2.43]], "Ta_at_the_top": {"height_A": 0.33, "neighbours_A": {"Ru": [2.46, 2.61, 2.62, 2.75, 2.83, 2.86, 2.88]}, "next_atom_beyond_those_A": 3.28, "Voronoi_volume_A3": 18.9, "Bader_charge_e": 1.35}, "top_over_the_lowest_form_eV": {"r²SCAN": 2.18}}, {"hop": 2, "between_forms": ["one that isn't listed", "one that isn't listed"], "atoms_that_move_A": [["Ru", 2.69]], "Ru_at_the_top": {"height_A": 0.05, "neighbours_A": {"Ru": [2.44, 2.59, 2.59, 2.67, 2.86, 3.07, 3.12], "Ta": [2.75]}, "next_atom_beyond_those_A": 3.14, "Voronoi_volume_A3": 18.3, "Bader_charge_e": -0.07, "moment_muB": 0.53}, "top_over_the_lowest_form_eV": {"r²SCAN": 2.23}}, {"hop": 3, "between_forms": ["one that isn't listed", "one that isn't listed"], "atoms_that_move_A": [["Ru", 2.86], ["Ta", 2.11]], "Ta_at_the_top": {"height_A": 1.27, "neighbours_A": {"Ru": [2.4, 2.58, 2.6, 2.61, 2.62, 2.66, 2.66, 2.7, 2.77]}, "next_atom_beyond_those_A": 3.61, "Voronoi_volume_A3": 14.9, "Bader_charge_e": 1.28}, "top_over_the_lowest_form_eV": {"r²SCAN": 2.24}}, {"hop": 4, "between_forms": ["C", "B"], "atoms_that_move_A": [["Ta", 2.64]], "Ta_at_the_top": {"height_A": 0.88, "neighbours_A": {"Ru": [2.51, 2.54, 2.59, 2.61, 2.74, 2.85]}, "next_atom_beyond_those_A": 3.18, "Voronoi_volume_A3": 18.6, "Bader_charge_e": 1.36}, "top_over_its_two_ends_eV": {"r²SCAN": [0.75, 0.86]}, "top_over_the_lowest_form_eV": {"r²SCAN": 2.24}}], "lowest_route_along_[-12-1-3]": {"hops_in_a_repeat": 21, "repeat_A": {"[-12-1-3]": 1.43, "normal to [-12-1-3]": 6.17}, "highest_hop": 4, "migration_barrier_eV": {"r²SCAN": 2.24, "PBEsol": 2.52, "RPBE": 2.15}}, "lowest_route_along_the_normal_to_[-12-1-3]": {"hops_in_a_repeat": 21, "repeat_A": {"[-12-1-3]": 1.43, "normal to [-12-1-3]": 6.17}, "highest_hop": 4, "migration_barrier_eV": {"r²SCAN": 2.24, "PBEsol": 2.52, "RPBE": 2.15}}}, {"defect": "Ta as an interstitial, or on a site beside an interstitial Ru atom", "searched": {"PET-MAD": {"starts": 254, "forms": 111, "paths": 1397}, "r²SCAN": {"forms": 25, "paths": 12, "further_tops_looked_at": 29}}, "forms": [{"form": "A", "Ta": {"height_A": 1.36, "neighbours_A": {"Ru": [2.67, 2.72, 2.77, 2.77, 2.78, 2.79, 2.82, 2.83, 2.88, 2.96, 3.04, 3.11]}, "next_atom_beyond_those_A": 3.44, "Voronoi_volume_A3": 16.4, "from_the_nearest_Ru_site_A": 0.28, "Bader_charge_e": 1.39}, "Ru_atom_farthest_off_a_site": {"height_A": 0.46, "neighbours_A": {"Ru": [2.3, 2.35, 2.4, 2.46, 2.48, 2.52, 2.66, 2.79], "Ta": [2.88]}, "next_atom_beyond_those_A": 3.19, "Voronoi_volume_A3": 12.9, "from_the_nearest_Ru_site_A": 1.96}, "Ta_to_that_A": 2.88, "host_atoms_well_off_their_sites": 1, "over_the_lowest_form_eV": {"r²SCAN": 0.0}}, {"form": "B", "Ta": {"height_A": 0.55, "neighbours_A": {"Ru": [2.56, 2.56, 2.66, 2.74, 2.75, 2.79, 2.86, 2.88, 2.91, 3.06]}, "next_atom_beyond_those_A": 3.23, "Voronoi_volume_A3": 16.5, "from_the_nearest_Ru_site_A": 0.11, "Bader_charge_e": 1.42}, "Ru_atom_farthest_off_a_site": {"height_A": 0.46, "neighbours_A": {"Ru": [2.3, 2.36, 2.37, 2.47, 2.47, 2.5, 2.65, 2.8, 2.84]}, "next_atom_beyond_those_A": 3.25, "Voronoi_volume_A3": 12.9, "from_the_nearest_Ru_site_A": 1.95}, "Ta_to_that_A": 5.15, "host_atoms_well_off_their_sites": 1, "over_the_lowest_form_eV": {"r²SCAN": 0.07}}, {"form": "C", "Ta": {"height_A": 0.93, "neighbours_A": {"Ru": [2.38, 2.42, 2.52, 2.58, 2.65, 2.82, 2.88, 2.94]}, "next_atom_beyond_those_A": 3.02, "Voronoi_volume_A3": 14.9, "from_the_nearest_Ru_site_A": 0.69, "Bader_charge_e": 1.36}, "Ru_atom_farthest_off_a_site": {"height_A": 0.16, "neighbours_A": {"Ru": [2.33, 2.44, 2.46, 2.49, 2.51, 2.58, 2.6, 2.72, 2.79]}, "next_atom_beyond_those_A": 3.41, "Voronoi_volume_A3": 13.5, "from_the_nearest_Ru_site_A": 1.62}, "Ta_to_that_A": 4.94, "host_atoms_well_off_their_sites": 2, "over_the_lowest_form_eV": {"r²SCAN": 0.48}}, {"form": "D", "Ta": {"height_A": 0.9, "neighbours_A": {"Ru": [2.53, 2.53, 2.55, 2.55, 2.59, 2.7, 2.74, 2.78, 2.86, 2.92, 3.16]}, "next_atom_beyond_those_A": 3.4, "Voronoi_volume_A3": 14.4, "from_the_nearest_Ru_site_A": 0.43, "Bader_charge_e": 1.37}, "Ru_atom_farthest_off_a_site": {"height_A": 0.49, "neighbours_A": {"Ru": [2.28, 2.38, 2.39, 2.48, 2.49, 2.69, 2.79, 2.81], "Ta": [2.59]}, "next_atom_beyond_those_A": 3.34, "Voronoi_volume_A3": 13.1, "from_the_nearest_Ru_site_A": 1.92}, "Ta_to_that_A": 2.59, "host_atoms_well_off_their_sites": 1, "over_the_lowest_form_eV": {"r²SCAN": 0.58}}], "lowest_form_over_the_lowest_state_of_Ta_here_eV": {"r²SCAN": 1.59, "PBEsol": 1.55, "RPBE": 1.43}, "main_hops": [{"hop": 1, "between_forms": ["C", "D"], "atoms_that_move_A": [["Ru", 2.7], ["Ru", 2.12], ["Ru", 1.21], ["Ta", 1.12]], "Ta_at_the_top": {"height_A": 1.02, "neighbours_A": {"Ru": [2.44, 2.53, 2.58, 2.65, 2.67, 2.67, 2.7, 2.75, 2.79, 2.84, 2.94]}, "next_atom_beyond_those_A": 3.39, "Voronoi_volume_A3": 14.1, "Bader_charge_e": 1.32}, "top_over_its_two_ends_eV": {"r²SCAN": [1.34, 1.24]}, "top_over_the_lowest_form_eV": {"r²SCAN": 1.82}}], "lowest_route_along_[-12-1-3]": {"highest_hop": 1, "migration_barrier_eV": {"r²SCAN": 1.82, "PBEsol": 1.96, "RPBE": 1.71}}, "lowest_route_along_the_normal_to_[-12-1-3]": {"highest_hop": 1, "migration_barrier_eV": {"r²SCAN": 1.82, "PBEsol": 1.96, "RPBE": 1.71}}}], "result": {"in the perfect crystal": {"carried_in_r²SCAN_by": "Ta in place of Ru, with one Ru vacancy", "activation_energy_eV": {"r²SCAN": 5.1, "PBEsol": 5.36, "RPBE": 4.74}}, "along [-12-1-3]": {"carried_in_r²SCAN_by": "Ta in place of Ru, with one Ru vacancy", "activation_energy_eV": {"r²SCAN": 3.3, "PBEsol": 3.51, "RPBE": 3.12}}, "along the normal to [-12-1-3]": {"carried_in_r²SCAN_by": "Ta in place of Ru, with one Ru vacancy", "activation_energy_eV": {"r²SCAN": 3.3, "PBEsol": 3.51, "RPBE": 3.12}}, "segregation_energy_eV_negative_if_bound": {"r²SCAN": -0.58, "PBEsol": -0.64, "RPBE": -0.54}, "easiest_top_over_the_lowest_state_in_the_perfect_crystal_eV": {"r²SCAN": 2.72, "PBEsol": 2.87, "RPBE": 2.57}, "easiest_direction_less_the_perfect_crystal_eV": {"r²SCAN": -1.8, "PBEsol": -1.85, "RPBE": -1.63}, "agreement": "The methods agree on the sign. In r²SCAN, PBEsol and RPBE the activation energy is lower along the boundary. They span 0.22 eV, or 12% of the largest.", "with_the_segregation_energy_counted": {"about": "That difference plus the segregation energy is the change in the activation energy of the flux of Ta, while it's dilute and in equilibrium with the perfect crystal. A strongly bound one soon fills its sites, and then gains less.", "easiest_direction_less_the_perfect_crystal_eV": {"r²SCAN": -2.38, "PBEsol": -2.49, "RPBE": -2.17}, "agreement": "The methods agree on the sign. In r²SCAN, PBEsol and RPBE that flux has a lower activation energy along the boundary. They span 0.32 eV, or 13% of the largest."}, "log10_rates": {"about": "The common logarithm of (kT/h) exp(−E/kT), per second, with that activation energy as E. The prefactor is assumed, and entropies and correlation are left out, so it may be off by a few powers of ten.", "at_100_C": {"easiest direction": {"r²SCAN": -31.7, "PBEsol": -34.5, "RPBE": -29.2, "spread": 5.3}, "perfect crystal": {"r²SCAN": -56.0, "PBEsol": -59.5, "RPBE": -51.1, "spread": 8.4}}, "at_400_C": {"easiest direction": {"r²SCAN": -11.6, "PBEsol": -13.1, "RPBE": -10.2, "spread": 2.9}, "perfect crystal": {"r²SCAN": -25.0, "PBEsol": -27.0, "RPBE": -22.3, "spread": 4.7}}}}, "structures": {"of": "Ta in place of Ru, with one Ru vacancy, at the boundary, relaxed in r²SCAN", "cell_A": [[8.6692, 6.1701, 0.0], [-6.474, 6.1701, 0.0], [0.0, 0.0, 24.8674]], "boundary_at_z_A": 12.43, "symbols": "Ru Ru Ru Ru Ru Ru Ru Ru Ru Ru Ru Ru Ru Ru Ru Ru Ru Ru Ru Ru Ru Ru Ru Ru Ru Ru Ru Ru Ru Ru Ru Ru Ru Ru Ru Ru Ru Ru Ru Ru Ru Ru Ru Ru Ru Ru Ru Ru Ru Ru Ru Ru Ru Ru Ru Ru Ru Ru Ru Ru Ru Ru Ru Ru Ru Ru Ru Ru Ru Ru Ru Ru Ru Ru Ru Ru Ru Ru Ru Ru Ru Ru Ru Ru Ru Ru Ru Ru Ru Ru Ru Ru Ru Ru Ru Ru Ru Ru Ru Ru Ru Ru Ru Ru Ru Ru Ru Ru Ru Ru Ru Ru Ru Ru Ru Ru Ru Ru Ru Ru Ru Ru Ru Ru Ru Ru Ru Ru Ru Ru Ru Ru Ru Ru Ru Ru Ru Ru Ru Ru Ru Ru Ru Ru Ru Ru Ru Ru Ru Ru Ru Ru Ru Ru Ru Ru Ru Ru Ru Ru Ru Ru Ru Ru Ru Ru Ta", "lowest_form_A": [[4.06, 0.1, 0.57], [3.13, 2.56, 0.91], [-0.53, 4.72, 1.59], [0.55, 2.3, 1.69], [1.62, 5.29, 23.46], [2.69, 2.96, 23.52], [0.23, 3.25, 24.3], [1.37, 0.72, 24.65], [2.63, 6.27, 0.57], [1.7, 8.73, 0.91], [-1.96, 10.88, 1.59], [-0.88, 8.47, 1.69], [0.19, 11.46, 23.46], [1.26, 9.12, 23.52], [-1.19, 9.42, 24.3], [-0.06, 6.89, 24.65], [7.68, 6.27, 0.57], [6.75, 8.73, 0.91], [3.09, 10.88, 1.59], [4.17, 8.47, 1.69], [5.24, 11.46, 23.46], [6.31, 9.12, 23.52], [3.86, 9.42, 24.3], [4.99, 6.89, 24.65], [2.03, 4.41, 2.41], [2.36, 0.62, 2.52], [4.88, 0.36, 3.27], [3.8, 2.76, 3.48], [1.27, 2.47, 4.18], [0.18, 4.87, 4.27], [2.7, 4.58, 5.0], [3.06, 0.81, 5.15], [0.54, 0.52, 5.87], [-0.53, 2.94, 6.08], [1.99, 2.63, 6.76], [0.91, 5.05, 6.9], [3.44, 4.76, 7.64], [3.81, 0.99, 7.78], [1.27, 0.72, 8.52], [0.2, 3.11, 8.67], [2.73, 2.82, 9.33], [1.58, 5.19, 9.54], [-0.9, 4.86, 10.4], [4.5, 1.13, 10.4], [1.98, 0.99, 11.06], [3.31, 2.99, 11.84], [2.25, 5.51, 12.2], [-0.44, 5.96, 12.99], [4.15, 1.44, 13.98], [3.09, 3.86, 14.11], [1.6, 1.74, 14.8], [1.26, 5.5, 14.91], [-1.25, 5.8, 15.66], [-0.15, 3.41, 15.83], [2.35, 3.7, 16.57], [3.45, 1.29, 16.67], [0.92, 1.59, 17.41], [0.56, 5.35, 17.55], [3.08, 5.65, 18.28], [4.16, 3.23, 18.44], [1.63, 3.54, 19.15], [2.71, 1.13, 19.3], [0.19, 1.42, 20.05], [-0.19, 5.19, 20.18], [2.35, 5.49, 20.9], [3.43, 3.07, 21.02], [0.88, 3.37, 21.71], [2.02, 0.99, 21.96], [4.55, 1.27, 22.69], [-0.89, 5.06, 22.79], [0.6, 10.58, 2.41], [0.93, 6.79, 2.52], [3.46, 6.53, 3.27], [2.38, 8.93, 3.48], [-0.15, 8.64, 4.17], [-1.24, 11.04, 4.27], [1.28, 10.75, 5.0], [1.64, 6.98, 5.15], [-0.89, 6.69, 5.87], [-1.97, 9.11, 6.03], [0.57, 8.8, 6.75], [-0.52, 11.22, 6.89], [2.01, 10.94, 7.64], [2.37, 7.14, 7.79], [-0.16, 6.86, 8.5], [-1.25, 9.28, 8.61], [1.3, 9.0, 9.28], [0.19, 11.39, 9.55], [-2.38, 11.09, 10.27], [3.08, 7.3, 10.34], [0.57, 7.07, 11.02], [-0.49, 9.4, 11.08], [1.96, 9.09, 11.86], [0.81, 11.6, 12.21], [-1.84, 12.22, 13.02], [-0.93, 9.75, 13.33], [2.74, 7.61, 14.01], [1.65, 10.02, 14.12], [0.17, 7.91, 14.81], [-0.16, 11.7, 14.94], [-2.68, 11.97, 15.68], [-1.6, 9.57, 15.91], [0.93, 9.87, 16.59], [2.01, 7.45, 16.66], [-0.51, 7.75, 17.41], [-0.87, 11.53, 17.57], [1.66, 11.82, 18.28], [2.73, 9.4, 18.45], [0.2, 9.71, 19.16], [1.29, 7.3, 19.3], [-1.24, 7.58, 20.06], [-1.61, 11.36, 20.19], [0.92, 11.66, 20.9], [2.01, 9.24, 21.02], [-0.54, 9.54, 21.71], [0.59, 7.16, 21.96], [3.12, 7.44, 22.69], [-2.31, 11.23, 22.79], [5.65, 10.58, 2.41], [5.98, 6.8, 2.52], [8.51, 6.54, 3.27], [7.42, 8.93, 3.49], [4.9, 8.64, 4.17], [3.81, 11.04, 4.27], [6.33, 10.75, 5.02], [6.69, 6.98, 5.15], [4.16, 6.69, 5.87], [3.08, 9.11, 6.03], [5.62, 8.8, 6.75], [4.53, 11.23, 6.9], [7.05, 10.94, 7.66], [7.43, 7.16, 7.78], [4.89, 6.87, 8.48], [3.8, 9.29, 8.59], [6.36, 8.99, 9.28], [5.23, 11.38, 9.57], [2.69, 11.1, 10.27], [8.12, 7.34, 10.41], [5.6, 7.05, 11.03], [4.51, 9.41, 11.06], [6.88, 9.1, 11.88], [5.8, 11.64, 12.23], [3.16, 12.23, 13.0], [4.12, 9.75, 13.34], [7.74, 7.6, 14.0], [6.73, 10.06, 14.08], [5.21, 7.92, 14.84], [4.89, 11.71, 14.93], [2.36, 11.97, 15.68], [3.45, 9.58, 15.91], [5.99, 9.87, 16.56], [7.07, 7.47, 16.67], [4.54, 7.76, 17.42], [4.18, 11.53, 17.56], [6.71, 11.82, 18.28], [7.78, 9.4, 18.42], [5.25, 9.72, 19.15], [6.33, 7.3, 19.3], [3.81, 7.58, 20.06], [3.44, 11.36, 20.18], [5.97, 11.66, 20.9], [7.06, 9.24, 21.02], [4.51, 9.54, 21.71], [5.64, 7.16, 21.96], [8.17, 7.45, 22.69], [2.74, 11.23, 22.79], [0.7, 3.39, 12.84]], "top_of_the_easiest_route_A": [[4.06, 0.1, 0.57], [3.13, 2.56, 0.91], [-0.53, 4.72, 1.59], [0.55, 2.3, 1.69], [1.62, 5.29, 23.46], [2.69, 2.96, 23.52], [0.23, 3.25, 24.3], [1.37, 0.72, 24.65], [2.63, 6.27, 0.57], [1.7, 8.73, 0.91], [-1.96, 10.88, 1.59], [-0.88, 8.47, 1.69], [0.19, 11.46, 23.46], [1.26, 9.12, 23.52], [-1.19, 9.42, 24.3], [-0.06, 6.89, 24.65], [7.68, 6.27, 0.57], [6.75, 8.73, 0.91], [3.09, 10.88, 1.59], [4.17, 8.47, 1.69], [5.24, 11.46, 23.46], [6.31, 9.12, 23.52], [3.86, 9.42, 24.3], [4.99, 6.89, 24.65], [2.03, 4.4, 2.4], [2.35, 0.61, 2.51], [4.88, 0.35, 3.25], [3.8, 2.74, 3.48], [1.27, 2.44, 4.16], [0.18, 4.85, 4.25], [2.71, 4.56, 5.01], [3.05, 0.78, 5.13], [0.53, 0.48, 5.85], [-0.55, 2.9, 6.02], [1.98, 2.6, 6.74], [0.9, 5.01, 6.87], [3.43, 4.72, 7.6], [3.79, 0.94, 7.74], [1.26, 0.66, 8.46], [0.18, 3.06, 8.6], [2.74, 2.78, 9.3], [1.53, 5.16, 9.47], [-0.95, 4.83, 10.26], [4.5, 1.03, 10.28], [1.95, 0.78, 10.96], [0.94, 3.17, 11.1], [3.39, 2.55, 11.98], [-0.38, 6.13, 13.03], [0.55, 3.65, 13.32], [4.23, 1.49, 14.13], [3.11, 3.98, 14.1], [1.64, 1.81, 14.82], [1.28, 5.59, 15.0], [-1.25, 5.83, 15.74], [-0.15, 3.45, 15.91], [2.38, 3.75, 16.59], [3.46, 1.34, 16.71], [0.94, 1.63, 17.43], [0.58, 5.4, 17.58], [3.1, 5.69, 18.31], [4.17, 3.27, 18.46], [1.64, 3.58, 19.17], [2.72, 1.16, 19.33], [0.2, 1.44, 20.07], [-0.18, 5.22, 20.2], [2.35, 5.51, 20.92], [3.44, 3.09, 21.04], [0.89, 3.38, 21.72], [2.02, 1.0, 21.97], [4.55, 1.28, 22.7], [-0.88, 5.07, 22.8], [0.6, 10.58, 2.4], [0.93, 6.78, 2.51], [3.45, 6.52, 3.25], [2.37, 8.91, 3.48], [-0.16, 8.62, 4.16], [-1.25, 11.02, 4.25], [1.27, 10.73, 4.99], [1.63, 6.95, 5.13], [-0.9, 6.66, 5.85], [-1.97, 9.07, 6.01], [0.56, 8.76, 6.73], [-0.53, 11.18, 6.87], [1.98, 10.89, 7.64], [2.37, 7.1, 7.76], [-0.17, 6.84, 8.43], [-1.25, 9.23, 8.57], [1.25, 8.95, 9.28], [0.14, 11.3, 9.52], [3.04, 7.3, 10.37], [0.56, 6.99, 11.1], [-0.6, 9.35, 11.06], [1.88, 9.09, 11.87], [0.82, 11.62, 12.2], [-1.76, 12.35, 13.1], [-0.91, 9.85, 13.34], [2.75, 7.7, 14.08], [1.67, 10.09, 14.13], [0.21, 7.97, 14.86], [-0.12, 11.76, 15.0], [-2.67, 12.04, 15.73], [-1.57, 9.62, 15.91], [0.94, 9.92, 16.6], [2.03, 7.52, 16.72], [-0.49, 7.8, 17.44], [-0.85, 11.58, 17.59], [1.68, 11.86, 18.3], [2.75, 9.44, 18.47], [0.21, 9.75, 19.18], [1.3, 7.33, 19.33], [-1.23, 7.61, 20.07], [-1.6, 11.39, 20.21], [0.93, 11.68, 20.92], [2.01, 9.26, 21.04], [-0.54, 9.55, 21.72], [0.6, 7.17, 21.97], [3.13, 7.45, 22.7], [-2.31, 11.24, 22.8], [5.65, 10.57, 2.4], [5.98, 6.78, 2.51], [8.5, 6.52, 3.26], [7.42, 8.91, 3.48], [4.89, 8.62, 4.16], [3.8, 11.02, 4.25], [6.32, 10.73, 4.99], [6.68, 6.95, 5.13], [4.15, 6.66, 5.85], [3.07, 9.09, 6.02], [5.6, 8.74, 6.74], [4.52, 11.17, 6.88], [7.05, 10.89, 7.62], [7.41, 7.11, 7.75], [4.87, 6.81, 8.46], [3.78, 9.22, 8.59], [6.34, 8.93, 9.28], [5.2, 11.29, 9.49], [2.64, 11.02, 10.24], [8.1, 7.26, 10.35], [5.57, 6.99, 10.99], [4.51, 9.38, 11.09], [6.94, 9.05, 11.87], [5.91, 11.63, 12.2], [3.18, 12.26, 13.0], [4.14, 9.82, 13.34], [7.81, 7.69, 14.04], [6.73, 10.09, 14.11], [5.25, 8.0, 14.88], [4.91, 11.76, 14.94], [2.39, 12.03, 15.71], [3.46, 9.62, 15.91], [5.99, 9.92, 16.6], [7.09, 7.51, 16.72], [4.56, 7.8, 17.44], [4.2, 11.58, 17.58], [6.72, 11.86, 18.3], [7.8, 9.44, 18.46], [5.27, 9.75, 19.18], [6.34, 7.33, 19.33], [3.82, 7.61, 20.08], [3.44, 11.39, 20.2], [5.98, 11.68, 20.92], [7.06, 9.26, 21.04], [4.51, 9.56, 21.72], [5.64, 7.17, 21.97], [8.17, 7.46, 22.7], [2.74, 11.24, 22.8], [3.08, 5.0, 11.56]]}, "notes_on_the_results": {"doubts": ["For Ta as an interstitial, or on a site beside an interstitial Ru atom, at the boundary: its highest hop along [-12-1-3] moves 4 atoms at once, by 7.2 Å in all, in a cell only 8.9 Å wide, so its barrier may depend on that width.", "For Ta as an interstitial, or on a site beside an interstitial Ru atom, at the boundary: its highest hop along the normal to [-12-1-3] moves 4 atoms at once, by 7.2 Å in all, in a cell only 8.9 Å wide, so its barrier may depend on that width."]}, "run_times": ["search for forms and paths on the learned potential PET-MAD, 30 runs (95 to 169 atoms): 1 to 4,770 s each on 8 vCPUs (AMD EPYC, Intel Xeon).", "search for forms and paths on the learned potential PET-MAD, 2 runs (167 to 169 atoms): 2,511 to 9,913 s each on 16 vCPUs (AMD EPYC, Intel Xeon).", "force constants on the learned potential PET-MAD, from which DFT's optimiser starts, 21 runs (167 to 169 atoms): 53 to 313 s each on 8 vCPUs (AMD EPYC, Intel Xeon).", "r²SCAN relaxations of forms, paths and saddles in the DFT code, 31 runs (167 to 169 atoms): 12 to 184 s each on one H100.", "r²SCAN single point, with a search for lower electronic states, in the DFT code, 13 runs (167 to 169 atoms): 59 to 85 s each on one H100.", "PBEsol stresses of the perfect crystal, for its lattice, in the DFT code (2 atoms): 13 s on 16 vCPUs (AMD EPYC).", "PBEsol single point, with a search for lower electronic states, in the DFT code, 6 runs (167 to 169 atoms): 27 to 35 s each on one H100.", "RPBE stresses of the perfect crystal, for its lattice, in the DFT code (2 atoms): 13 s on 16 vCPUs (AMD EPYC).", "RPBE single point, with a search for lower electronic states, in the DFT code, 6 runs (167 to 169 atoms): 27 to 33 s each on one H100.", "r²SCAN single point, with a search for lower electronic states, in the DFT code (168 atoms): 60 s on one H200.", "PBEsol single point, with a search for lower electronic states, in the DFT code (168 atoms): 29 s on one H200.", "RPBE single point, with a search for lower electronic states, in the DFT code (168 atoms): 27 s on one H200.", "r²SCAN relaxations of forms, paths and saddles in the DFT code, 8 runs (95 to 96 atoms): 179 to 795 s each on 8 vCPUs (AMD EPYC).", "r²SCAN single point, with a search for lower electronic states, in the DFT code, 10 runs (95 to 96 atoms): 510 to 956 s each on 8 vCPUs (AMD EPYC).", "PBEsol single point, with a search for lower electronic states, in the DFT code, 6 runs (95 to 96 atoms): 238 to 332 s each on 8 vCPUs (AMD EPYC).", "RPBE single point, with a search for lower electronic states, in the DFT code, 6 runs (95 to 96 atoms): 251 to 318 s each on 8 vCPUs (AMD EPYC)."]}